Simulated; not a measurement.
{"formula": "AgPSe3F6", "space_group": "C2/m", "property": "effective masses", "method": {"name": "r²SCAN+rVV10 without spin–orbit coupling or phonons, as the bare bands' conductivity masses, averaged over each edge's carriers at 300 K", "program": "The DFT code and BoltzTraP2 26.3.1", "known_error": "We have no test on bands as narrow as its holes', whose masses depend strongly on the functional, and whose real carriers often hop as small polarons, while in our tests the electrons' masses of 12 semiconductors were 8% off HSE06's."}, "notes": ["A carrier's mass is the harmonic mean over directions.", "The distance to the next band is the least at one k-point, among the states within 0.1 eV of the edge.", "Coordinates of k are in the reciprocal axes of the conventional cell.", "The remaining notes are on the crystal's structure and ground state.", "r²SCAN+rVV10 puts Cu's and Ag's filled d levels too high, so such a compound's gap is typically 1 to 2 eV too narrow, and can close."], "values": {"electron_mass_mₑ": 2.1, "electron_masses_by_direction_mₑ": {"along b": 1.6, "at 12° from [101]": 1.8, "at 19° from [10−1]": 4.7}, "electron_mass_within_layers_mₑ": 2.6, "electron_density_of_states_mass_mₑ": 2.7, "effective_density_of_conduction_states_at_300_K_per_cm3": 1.1e+20, "conduction_bottom_at": "near k = (0.16, 0.92, −0.12)", "distance_to_the_next_conduction_band_eV": 0.16, "hole_mass_mₑ": 3.2, "hole_masses_by_direction_mₑ": {"normal to the ab plane": 1.8, "along b": 5.2, "along a": 5.2}, "hole_mass_within_layers_mₑ": 2.6, "hole_density_of_states_mass_mₑ": 3.4, "effective_density_of_valence_states_at_300_K_per_cm3": 1.6e+20, "valence_top_at": "zone-boundary point k = (0, 1, 0)", "distance_to_the_next_valence_band_eV": 0.0}, "structure": {"cell": {"a": 9.12, "b": 14.972, "c": 5.209, "beta": 92.09}, "sites": [["Ag", "2a", 0, 0, 0], ["Ag", "2d", 0, 0.5, 0.5], ["P", "4g", 0, 0.3265, 0], ["Se", "4i", 0.2245, 0, 0.6209], ["Se", "8j", 0.1118, 0.1215, 0.3958], ["F", "8j", 0.0899, 0.3288, 0.2727], ["F", "8j", 0.1073, 0.2513, 0.8945], ["F", "8j", 0.1088, 0.4046, 0.8962]], "relaxed_in": "r²SCAN+rVV10", "starting_structure": "a guess, made by putting other elements into another crystal's structure, and relaxing or resizing it with learned potentials"}, "ground_state": {"method": "r²SCAN+rVV10", "program": "dft", "energy_above_hull_meV_per_atom": 0, "magnetic_order": "none"}, "run_times": {"this_property": ["r²SCAN+rVV10 single point with band energies, 5 runs (22 atoms, 36 k-points): from 14 s (bands at 48 k-points) to 45 s (bands at 268 k-points) on 16 vCPUs (AMD EPYC), summing to 2.8 min.", "r²SCAN+rVV10 single point with band energies (22 atoms, 36 k-points, bands at 1 k-point): 20 s on 4 vCPUs (AMD EPYC).", "BoltzTraP2, band interpolation and Boltzmann transport (22 atoms, 6 bands, 545 irreducible k-points): 6 s on 4 vCPUs (Intel Xeon).", "Together these used 46 vCPU-minutes."]}}